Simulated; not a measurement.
{"formula": "K2TiPoS2", "space_group": "Cmcm", "property": "band gap", "method": {"name": "HSE06, without phonons or spin–orbit coupling, but for the values that name the coupling", "program": "dft", "known_error": "In our tests on 150 semiconductors to which it gave 1 to 4 eV, HSE06 missed the measured gap by 0.3 eV on average, and was up to about 1 eV too narrow in ionic ones."}, "notes": ["The change that spin–orbit coupling makes to the gap is from HSE06 made self-consistent with it.", "In our tests on 16 gaps under 4 eV, HSE06 with the coupling was 0.2 eV narrower than measured on average, and it can be 1 eV narrower in an ionic crystal.", "Coordinates of k are in the reciprocal axes of the conventional cell.", "The remaining notes are on the crystal's structure and ground state.", "Nearly all the compounds of Po from which the hull is built are copies of like elements' compounds, so a missing competing phase is likelier than usual.", "The ground state's two gaps alone don't show whether spin–orbit coupling has inverted the bands."], "structure": {"cell": {"a": 11.448, "b": 9.256, "c": 6.521}, "sites": [["K", "8g", 0.1726, 0.1927, 0.25], ["Ti", "4c", 0, 0.5676, 0.25], ["Po", "4c", 0, 0.8561, 0.25], ["S", "8e", 0.3578, 0, 0]], "relaxed_in": "r²SCAN+rVV10", "starting_structure": "a guess, made by putting other elements into another crystal's structure, with its cell estimated from like compounds, by learned potentials and a fit to DFT's volumes"}, "values": {"band_gap_eV": 1.14, "gap_type": "direct", "valence_top_at": "zone-boundary point k = (1, 0, 0)", "conduction_bottom_at": "zone-boundary point k = (1, 0, 0)", "least_direct_gap_eV": 1.14, "band_gap_with_spin_orbit_eV": 1.0, "least_direct_gap_with_spin_orbit_eV": 1.0}, "ground_state": {"method": "r²SCAN+rVV10", "program": "dft", "energy_above_hull_meV_per_atom": 0, "band_gap_eV": 0.65, "band_gap_with_spin_orbit_eV": 0.51, "magnetic_order": "none"}, "run_times": {"this_property": ["HSE06 single point with band energies, 2 runs (12 atoms, bands at 4 k-points): 30 s (3×3×3 k-mesh) and 33 s (54 k-points) on 16 vCPUs (Intel Xeon).", "HSE06 single point, 2 runs (12 atoms): 31 s (3×3×3 k-mesh) and 34 s (54 k-points) on 16 vCPUs (Intel Xeon).", "HSE06+SOC single point with band energies (12 atoms, 3×3×3 k-mesh, bands at 1 k-point): 5.9 min on 32 vCPUs (Intel Xeon).", "Together these used 3.7 vCPU-hours."]}}